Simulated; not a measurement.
{"material": "amorphous Si₅₀La₄₀Y₁₀ oxynitride with 21% N", "family": "silicate, aluminate and oxynitride glasses", "design": {"Al": 0, "Mg": 0, "Sr": 0, "La": 40, "Y": 10, "Sc": 0, "Ta": 0, "Ti": 0, "nitrogen": 21}, "nominal_atomic_percent": {"Si": 19.35, "La": 15.48, "Y": 3.87, "O": 48.42, "N": 12.87}, "method": "One small cell of this glass, which a learned potential quenched from the melt. r²SCAN in the DFT code relaxed the atoms without spin, in a cell whose volume the potential had set, and HSE06 was run on the result. A gap lies between a cell's highest filled and lowest empty levels at Γ, so tail and defect states count. The formation energy is from the elements' crystals and O₂ and N₂ molecules, with no correction. The quench is many orders of magnitude faster than any real melt's, and the glass has no hydrogen or pores, so a deposited film may be denser or lighter. This composition may crystallise, unmix or lose nitrogen when it is really melted.", "check_against_measurements": "None of these values has been checked against measurements.", "atoms_in_the_cell": {"La": 12, "N": 11, "O": 38, "Si": 16, "Y": 3}, "shows_crystalline_order": false, "formation_energy_ev_per_atom": -2.894, "r2scan_gap_ev": 3.441, "hse06_gap_ev": 4.548, "relaxation": {"converged": true, "steps": 7, "energy_change_ev": -0.173, "largest_force_left_ev_per_angstrom": 0.04}, "structure_from_the_learned_potential": {"cubic_cell_side_angstrom": 10.448, "positions_angstrom": {"La": [[1.392, 6.472, 8.609], [8.225, 9.841, 10.131], [0.101, 6.312, 4.637], [2.334, 4.071, 2.474], [4.082, 9.419, 3.551], [0.061, 0.44, 4.924], [5.054, 7.414, 7.389], [5.326, 6.042, 1.264], [3.314, 3.188, 6.358], [5.171, 1.414, 0.18], [6.906, 0.837, 6.776], [0.689, 1.625, 8.885]], "N": [[8.906, 4.689, 1.616], [0.417, 8.358, 6.116], [0.9, 1.196, 2.895], [6.616, 3.675, 3.342], [8.622, 1.976, 2.093], [7.947, 5.86, 9.916], [2.722, 8.591, 7.632], [2.975, 10.372, 1.377], [1.94, 7.888, 0.181], [3.05, 7.583, 5.06], [0.106, 0.426, 0.548]], "O": [[3.737, 3.928, 0.469], [6.313, 8.865, 4.425], [8.863, 9.055, 3.765], [3.994, 5.798, 3.17], [0.581, 5.322, 10.345], [7.263, 6.951, 1.848], [5.07, 3.376, 8.673], [0.549, 3.057, 1.082], [4.106, 9.563, 9.609], [0.45, 2.489, 6.552], [9.462, 3.244, 9.588], [4.35, 5.947, 9.265], [2.901, 1.024, 8.126], [2.362, 10.121, 5.279], [2.232, 4.956, 4.909], [5.479, 1.068, 3.532], [8.297, 1.034, 5.041], [8.328, 3.403, 7.005], [4.69, 5.506, 5.8], [4.37, 8.131, 1.445], [3.827, 3.001, 3.908], [8.153, 8.83, 6.305], [2.583, 4.187, 8.402], [0.956, 8.901, 2.442], [9.348, 7.574, 8.269], [5.661, 2.719, 5.675], [8.054, 6.689, 4.778], [1.112, 6.284, 2.479], [6.674, 3.33, 0.697], [9.447, 4.228, 4.894], [6.909, 8.184, 8.836], [7.11, 5.957, 7.433], [6.617, 10.361, 1.112], [7.044, 1.232, 9.06], [4.955, 9.964, 7.164], [9.698, 7.437, 0.98], [9.704, 10.228, 7.889], [0.072, 5.138, 7.012]], "Si": [[7.843, 6.862, 8.596], [3.28, 8.913, 0.496], [5.422, 2.642, 4.01], [1.326, 10.388, 1.759], [9.594, 8.772, 7.141], [7.7, 3.42, 2.016], [10.215, 1.699, 1.713], [3.925, 4.352, 9.332], [10.011, 4.189, 0.357], [8.474, 6.289, 1.033], [3.522, 6.003, 4.724], [0.862, 7.541, 1.451], [2.137, 8.659, 6.029], [9.85, 3.771, 6.421], [3.587, 9.984, 8.067], [7.809, 8.284, 4.732]], "Y": [[7.481, 0.28, 3.123], [7.202, 4.702, 5.391], [7.357, 3.747, 9.009]]}}, "structure_relaxed_by_dft": {"cubic_cell_side_angstrom": 10.448, "positions_angstrom": {"La": [[1.355, 6.475, 8.622], [8.201, 9.873, 10.134], [0.083, 6.29, 4.647], [2.366, 4.127, 2.409], [4.039, 9.457, 3.57], [0.018, 0.413, 4.98], [5.066, 7.46, 7.287], [5.341, 6.122, 1.211], [3.356, 3.218, 6.332], [5.195, 1.446, 0.12], [6.93, 0.869, 6.756], [0.671, 1.56, 8.909]], "N": [[8.925, 4.686, 1.608], [0.434, 8.331, 6.13], [0.798, 1.124, 2.923], [6.622, 3.664, 3.329], [8.561, 1.98, 2.025], [7.917, 5.913, 9.946], [2.734, 8.59, 7.643], [2.911, 10.396, 1.356], [1.958, 7.864, 0.191], [3.089, 7.567, 5.105], [0.025, 0.369, 0.577]], "O": [[3.743, 3.995, 0.414], [6.293, 8.839, 4.492], [8.831, 9.049, 3.759], [4.018, 5.808, 3.143], [0.656, 5.265, 10.403], [7.299, 6.922, 1.919], [5.081, 3.404, 8.627], [0.555, 2.997, 1.11], [4.123, 9.529, 9.636], [0.42, 2.467, 6.584], [9.477, 3.274, 9.584], [4.409, 5.983, 9.22], [2.874, 1.005, 8.232], [2.367, 10.092, 5.279], [2.272, 4.946, 4.901], [5.488, 1.052, 3.553], [8.274, 1.052, 5.01], [8.314, 3.363, 6.995], [4.739, 5.481, 5.739], [4.361, 8.201, 1.492], [3.837, 2.98, 3.856], [8.185, 8.856, 6.288], [2.625, 4.261, 8.34], [0.981, 8.857, 2.469], [9.34, 7.553, 8.27], [5.66, 2.727, 5.648], [8.055, 6.682, 4.812], [1.154, 6.259, 2.514], [6.649, 3.415, 0.669], [9.45, 4.197, 4.894], [6.889, 8.205, 8.77], [7.125, 5.922, 7.453], [6.566, 10.383, 1.09], [7.071, 1.26, 9.082], [4.937, 10.045, 7.204], [9.733, 7.406, 1.017], [9.693, 10.198, 7.901], [0.052, 5.12, 7.016]], "Si": [[7.818, 6.875, 8.599], [3.266, 8.931, 0.51], [5.43, 2.633, 3.983], [1.269, 10.354, 1.776], [9.6, 8.743, 7.143], [7.682, 3.438, 1.982], [10.157, 1.663, 1.724], [3.958, 4.407, 9.281], [10.048, 4.156, 0.386], [8.495, 6.29, 1.057], [3.553, 6.001, 4.694], [0.896, 7.507, 1.475], [2.148, 8.644, 6.045], [9.838, 3.753, 6.429], [3.581, 9.977, 8.118], [7.799, 8.275, 4.737]], "Y": [[7.482, 0.263, 3.108], [7.192, 4.685, 5.371], [7.373, 3.83, 9.0]]}}, "run_times": ["a learned potential's quench at 7 K/ps in LAMMPS, 4 melts to a run, 4 runs (398 to 403 atoms): 3,228 to 4,548 s each on 4 vCPUs (AMD EPYC).", "a learned potential's quench of 6 small cells in LAMMPS (80 atoms): 207 s on 4 vCPUs (AMD EPYC).", "r²SCAN relaxation, 6 runs (78 to 80 atoms): 30 to 134 s each on 16 vCPUs (AMD EPYC, Intel Xeon).", "r²SCAN single point, 6 runs (78 to 80 atoms): 6 to 15 s each on 16 vCPUs (AMD EPYC, Intel Xeon).", "HSE06 single point, 6 runs (78 to 80 atoms): 16 to 39 s each on 16 vCPUs (AMD EPYC, Intel Xeon)."]}